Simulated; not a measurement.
{"reaction": "Ni(dmap)2 + HN(CH3)2 → Ni(N(CH3)2)(dmap) + Hdmap", "what": "Protolysis in the gas: the N(CH3)2 of HN(CH3)2 takes the place of dmap on Ni, and that leaves with its H.", "abbreviations": {"Hdmap": "1-dimethylamino-2-propanol, C5H13NO", "dmap": "1-dimethylamino-2-propoxide, C5H12NO"}, "about": "One reaction of two uncharged molecules in the gas. The first is a precursor for atomic layer or chemical vapour deposition, a fragment of one or the product of its earlier exchanges, and the other a co-reactant, etchant, by-product or radical that it may meet. Such reactions run where doses overlap, and are only analogues of those on a surface. The reaction was listed by rule, so the same pair may react faster in another way, and its molecules may never have been made. Each is taken as a monomer, though some, such as BH3 and many of Al's, dimerise. Formulas show which atoms are joined, and no multiple bonds.", "method": {"program": "PySCF 2.15.1, in Gaussian basis sets with density fitting. Elements beyond Kr have scalar-relativistic core potentials, and lighter ones no relativity.", "search": "The learned potential OrbMol-v2 searched each molecule's shapes, conformers and spins. It sought the path from random guesses with the bonds half made, and by drawing the free molecules together, and followed each saddle down on both sides. Isomers of one complex are taken to interconvert freely.", "structures": "The lowest few forms of each molecule and the lowest path's saddles were relaxed in ωB97X-D3(BJ), in def2-TZVP with def2-SVP on C and H. So were that path's intermediates, and the reactants' complex and the deepest one where the potential binds them by over 34 kJ/mol, in one whole spin. That functional also gave the harmonic vibrations (by finite differences), the dipoles, the Mayer bond orders and the Hirshfeld charges, whose free atoms are spherical, spin-restricted Hartree–Fock ones.", "energies": "Single points on those structures in def2-TZVPD, with no counterpoise correction. ωB97M-V is the main method, and each molecule has the spin that is lowest in it. Open shells are unrestricted, and so is a singlet saddle, pair's complex or molecule with a partly filled d shell, where ωB97X-D3(BJ) finds that lower. Those states were tested for stability only in that functional, from which the others start. The d⁰ molecules of Cr, Ru and Os were tested too, unless a doubt says otherwise, but are taken as open shells only where all four functionals prefer that by 8 kJ/mol or more, since exact exchange favours it. Other singlet molecules are restricted and untested. r²SCAN has no exact exchange, and usually puts barriers too low. Spin–orbit coupling is left out, but for the levels of free O, OH and halogen atoms, which are from separate first-order PBE0 runs in our DFT code.", "thermal_terms": "Ideal gases at 1 bar, of rigid rotors with unscaled harmonic vibrations, each in one conformer. The entropy of modes under about 100 cm⁻¹ is damped by Grimme's formula. All the methods share these terms.", "rates": "Transition-state theory from the free reactants over each saddle, with Eckart's tunnelling. That is in series with their meeting, as hard spheres 5 Å across, and with the products' parting, by detailed balance with such a meeting (or for a single product, with its falling apart at kT/h). They're forward rates, in the limit of high pressure, with any complex in a steady state. An error of 10 kJ/mol changes one eightfold at 300 °C. The shared entropies' error can be tenfold too, and isn't in the spread."}, "known_errors": ["Against measurements on small molecules, ωB97M-V missed three of our five marks. Its reaction enthalpies are off by 7 kJ/mol on average (8%) in 27 cases with no transition metal, which passed, and by 20 (24%) in 14 with one, which missed. Its 16 rates of abstraction are off threefold on average, which passed. Its 12 other rates are off twentyfold, and their changes between like cases by 106%, which missed. The worst are its only two of transition metals: Ti(NMe2)4 with NH3 is ten million times too slow, for no known reason, and Fe(CO)4 with H2, which changes spin, 20,000 times too fast. Its 20 activation energies are off by 7 kJ/mol (42%), which missed. In that order CCSD(T), which lacks that Ti case, is off by 6%, 16%, elevenfold, eightfold and 21%. Four more cases have no calculated rate. Nearly all the rates are of silanes and germanes, and none is of Mo, W, Ru, Rh or Ir, nor of an exchange between centres, a silylation, an addition to an oxo or a transfer of O.", "In 47 random cases with a rate, most of them small, a separate search from other random starts gave one over ten times higher in 1 (2%), by 300,000 times, and over ten times lower in 2.", "DFT refines only the potential's lowest saddle for a stage, unless that fails. "], "molecules": {"Ni(dmap)2": {"spin": "singlet", "other_spins_over_it_kJ_mol": {"triplet": {"ωB97M-V": 12.9, "PW6B95-D3(BJ)": 12.9, "PBE0-D3(BJ)": 5.3, "r²SCAN-D4": 21.1}}, "reacting_bonds": ["Ni–O 1.84 Å, order 0.71; summed over that group's 2 donor atoms, 1.19"], "charges_e": ["Ni +0.17"], "dipole_D": 0.41, "symmetry_number": 2}, "HN(CH3)2": {"spin": "singlet", "reacting_bonds": ["H–N 1.01 Å, order 0.98"], "dipole_D": 1.07, "symmetry_number": 1}, "Ni(N(CH3)2)(dmap)": {"spin": "triplet", "other_spins_over_it_kJ_mol": {"singlet, as one determinant that mixes spins (⟨S²⟩ is 0.38 in ωB97M-V), so the pure spin's gap can be twice this": {"ωB97M-V": 39.3, "PW6B95-D3(BJ)": 38.1, "PBE0-D3(BJ)": 42.8, "r²SCAN-D4": 34.0}}, "reacting_bonds": ["Ni–N 1.80 Å, order 1.00"], "charges_e": ["Ni +0.30"], "dipole_D": 3.8, "symmetry_number": 1}, "Hdmap": {"spin": "singlet", "reacting_bonds": ["H–O 0.97 Å, order 0.96"], "dipole_D": 2.67, "symmetry_number": 1}}, "reaction_enthalpy_at_298_K_kJ_mol": {"ωB97M-V": 114.5, "PW6B95-D3(BJ)": 107.2, "PBE0-D3(BJ)": 94.5, "r²SCAN-D4": 110.5, "range": "20.0 kJ/mol, 19% of their mean size", "signs": "agree"}, "of_which_zero_point_kJ_mol": -8.1, "reaction_entropy_at_298_K_J_mol_K": 67.8, "ωB97M-V_reaction_free_energy_at_1_bar_kJ_mol": {"100 °C": 89.5, "200 °C": 83.2, "300 °C": 76.8, "400 °C": 70.4}, "paths": [{"whole_spin": "singlet", "tries": 80, "path": "The lowest found, which DFT didn't confirm whole, so it has no rate. A lower one may exist.", "stages": [{"no_saddle_in_DFT": "The potential has one between the reactants' complex and the products' complex. Its run crashed, or ran out of time or memory."}], "lowest_complexes_found": [{"what": "the reactants' complex", "enthalpy_over_the_free_reactants_at_298_K_kJ_mol": {"ωB97M-V": -35.6, "PW6B95-D3(BJ)": -34.6, "PBE0-D3(BJ)": -33.8, "r²SCAN-D4": -34.6, "range": "1.8 kJ/mol, 5% of their mean size", "signs": "agree"}, "entropy_at_298_K_J_mol_K": -161.6, "parting": ["Ni–O 1.85 Å, order 0.67; summed over that group's 2 donor atoms, 1.17", "H–N 1.02 Å, order 0.94"], "forming": ["Ni–N 3.31 Å, order 0.00", "H–O 2.15 Å, order 0.07"], "charge_on_the_first_reactants_atoms_e": 0.03}]}, {"whole_spin": "triplet", "tries": 72, "path": "The lowest found. A lower one may exist.", "stages": [{"no_barrier": "On the potential the free products can fall together into the reactants' complex with no barrier. ωB97X-D3(BJ) single points at 20 places on that approach, from +8 to -155 kJ/mol over those molecules in their lowest spins, show none over 4 kJ/mol, though one between two of them wouldn't show, and that functional and basis tend to bind more than ωB97M-V does."}]}], "rates": {"whole_spin": "triplet", "no_saddle": "The methods enter only by the reaction's free energy, so their agreement says nothing of the rate's error.", "°C": [100, 200, 300, 400], "log10_rate_constant_cm3_per_molecule_and_s": {"ωB97M-V": [-22.1, -18.7, -16.5, -14.9], "PW6B95-D3(BJ)": [-21.1, -17.9, -15.8, -14.3], "PBE0-D3(BJ)": [-19.3, -16.5, -14.7, -13.4], "r²SCAN-D4": [-21.5, -18.3, -16.1, -14.6], "range": [2.8, 2.2, 1.8, 1.5]}, "ωB97M-V_log10_chance_per_collision": [-12.7, -9.3, -7.1, -5.6], "ωB97M-V_limited_at_300_°C_by": "the products' parting, so this is only a ceiling, and the need to line up can make the real rate far lower"}, "doubts": ["Some of these results are doubtful; see the notes after them."], "notes_on_the_results": {"doubts": ["On the potential the singlet saddle's descent towards the reactants stops in a strained form, about 20 kJ/mol over them. The way between the two wasn't sought, so the barrier may be higher.", "The rate is the triplet path's, which the reactants in their lowest spins can reach only by a change of spin. That crossing wasn't calculated, and can make it far slower."]}, "run_times": ["search over shapes, conformers and spins, with the learned potential OrbMol-v2, 2 runs (29 to 39 atoms): 222 to 266 s each on 16 vCPUs (AMD EPYC).", "ωB97X-D3(BJ) relaxations and vibrations, and single points in four functionals, in PySCF (39 atoms): 8,293 s on 32 vCPUs (AMD EPYC).", "search over shapes, conformers and spins, with the learned potential OrbMol-v2, 2 runs (10 to 20 atoms): 25 to 74 s each on 4 vCPUs (AMD EPYC).", "ωB97X-D3(BJ) relaxations and vibrations, and single points in four functionals, in PySCF (10 atoms): 95 s on 4 vCPUs (AMD EPYC).", "ωB97X-D3(BJ) relaxations and vibrations, and single points in four functionals, in PySCF (29 atoms): 8,226 s on 16 vCPUs (AMD EPYC).", "ωB97X-D3(BJ) relaxations and vibrations, and single points in four functionals, in PySCF (20 atoms): 757 s on 8 vCPUs (AMD EPYC).", "search for a reaction's path, with the learned potential OrbMol-v2, 2 runs (49 atoms): 3,734 to 4,823 s each on 16 vCPUs (AMD EPYC).", "a saddle search in PySCF, with no result as it passed its time limit: 60,004 s on 32 vCPUs (AMD EPYC).", "a saddle search in PySCF, with no result as it passed its time limit: 60,004 s on 60 vCPUs (AMD EPYC).", "ωB97X-D3(BJ) relaxation of a complex, its vibrations, and single points in four functionals, in PySCF (49 atoms): 26,235 s on 32 vCPUs (AMD EPYC).", "ωB97X-D3(BJ) single points along a path, in PySCF (49 atoms): 9,932 s on 32 vCPUs (AMD EPYC)."]}